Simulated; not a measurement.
{"material": "R-3m AgScO₂(01-12) on F-43m BeSe(100)", "family": "junctions of semiconductors and insulators", "design": {"substrate": "BeSe", "film": "AgScO2", "fit": 1}, "method": "One abrupt interface between two stoichiometric slabs in vacuum, at 0 K, with the film strained to the substrate. Indices are on the axes of each space group's standard setting. Each crystal was relaxed beforehand in r²SCAN+rVV10 in VASP. The learned potential PET-MAD ranked its faces and endings, and with D3 chose the arrangement, and but for magnetic metals and some other magnets set the film's thinning and inner displacements and each slab's far face, which DFT holds as they are. r²SCAN+rVV10 in our DFT code (PAW, 480 eV, dipole correction) relaxed up to 6 Å on each side of the interface, and the same atoms of each slab alone, for up to three pairs of endings. The values are those of the pair with the highest work of separation less the cost of its two cuts, which is the potential's less what the bare slabs gain in DFT. Band edges are those of the unstrained bulk crystals in HSE06, plus any spin–orbit shift from r²SCAN in VASP, lined up by the atoms' potentials in each slab's middle, and followed to the interface along any field there.", "check_against_measurements": {"summary": "The valence offsets were compared with published measurements on 103 pairs, whatever face was measured, and the conduction offsets on 40, many of them derived from measured gaps. They were 0.91 and 0.93 eV off (root mean square). Half of the valence offsets were within 0.38 eV, but 19 missed by over 1 eV, and the worst by 3.9 eV. Sorted afterwards, those with a face that is said to be made neutral by a partly filled plane, or with a warning of a field, did no better than predicting no change, and those with a gap of over 6 eV were about 1.2 eV off. The work and the dipole are unchecked. About a fifth of the library was added after this comparison: most of its magnets, ordered alloys and semimetals, every crystal of over 24 atoms, and those with Pr, Nd or a noble gas.", "properties": {"valence offset": {"bar": "missed, with a mean error in a change of 0.92 eV, against a bar of 0.35 and 1.76 for predicting no change", "least_change_taken_as_resolved": "0.95 eV"}, "conduction offset": {"bar": "missed, with a mean error in a change of 0.70 eV, against a bar of 0.35 and 1.42 for predicting no change", "least_change_taken_as_resolved": "0.95 eV"}}}, "known_limit": "Our DFT code often warns that a k-mesh, which is shifted off Γ, lacks the crystal's symmetry. For 107 bulk crystals with that warning, the HSE06 gaps were within 0.1 eV of VASP's. Its effect on the slabs is untested.", "warnings": ["Nothing tests how far the two crystals would react in time, or whether this interface could be grown. Other faces, endings or oxygen contents can give very different values."], "caution": "Some of these results are doubtful; see the notes after them.", "substrate": {"formula": "BeSe", "space_group": "F-43m", "lattice_lengths_A": [5.156, 5.156, 5.156], "face": "(100)", "cells_in_the_ending": 2, "outer_planes_before_relaxing": "Be, Se₂ at 1.3 Å, Be₂ at 2.6 Å", "on_the_relaxed_bare_face": "each element's outermost atom lies at a depth of 0.0 Å for Be and 0.1 Å for Se", "hse06_gap_eV": 3.34, "r2scan_rvv10_gap_without_spin_orbit_coupling_eV": 3.06, "spin_orbit_coupling_included": true, "bare_ionisation_energy_eV": 6.07, "bare_electron_affinity_eV": 2.74}, "film": {"formula": "AgScO2", "space_group": "R-3m", "lattice_lengths_A": [3.199, 3.199, 18.572], "face": "(01-12)", "cells_in_the_ending": 1, "outer_planes_before_relaxing": "O, AgSc at 0.6 Å, O at 1.2 Å, O at 2.7 Å", "on_the_relaxed_bare_face": "each element's outermost atom lies at a depth of 0.0 Å for O, 0.5 Å for Sc and 0.5 Å for Ag", "note": "The lattice lengths are the unstrained crystal's, and the bare levels the strained film's.", "hse06_gap_eV": 3.52, "r2scan_rvv10_gap_without_spin_orbit_coupling_eV": 2.52, "spin_orbit_coupling_included": true, "bare_ionisation_energy_eV": 6.02, "bare_electron_affinity_eV": 2.5}, "fit": "5 cells of AgScO₂(01-12) on 8 of BeSe(100), with [20-2-1] along [01-1], in 106.3 Å² and 252 atoms; the film is strained by +1.9% and +0.9% in the plane and −1.0% along its normal", "values": {"valence_offset_eV": -1.08, "conduction_offset_eV": -0.9, "work_of_separation_J_per_m2": 1.07, "shortest_distance_across_A": 1.54, "interface_dipole_eV": -1.14, "alignment": "staggered (type II), with the lower conduction edge in AgScO₂ and the higher valence edge in BeSe"}, "standard_errors": {}, "definitions": {"valence_offset_eV": "The film's valence edge less the substrate's.", "conduction_offset_eV": "The film's conduction edge less the substrate's.", "work_of_separation_J_per_m2": "The energy to part the interface into two relaxed slabs, with the film still strained.", "shortest_distance_across_A": "The shortest distance between an atom of the substrate and one of the film.", "interface_dipole_eV": "How far joining raises the film's levels against the substrate's, from where a common vacuum level puts them."}, "search": ["the learned potential PET-MAD, with D3's dispersion, relaxed 32 placings of 2 pairs of endings, and has a work of separation of 1.18 J/m² for this one", "BeSe(100) is made neutral by a partly filled outer plane, and ends, before relaxing and in 2 cells of its face, in Be, Se₂ at 1.3 Å, Be₂ at 2.6 Å", "AgScO₂ ends, before relaxing and in one cell of its face, in O, AgSc at 0.6 Å, O at 1.2 Å, O at 2.7 Å"], "other_endings": ["in the same DFT with BeSe ending in Se, Be₂ at 1.3 Å, Se₂ at 2.6 Å, which ranks 0.95 J/m² behind: valence offset +1.72 eV, conduction offset +1.90 eV, dipole +0.09 eV and work of separation 0.23 J/m², with a bare ionisation energy of 7.64 eV for BeSe and O–Se nearest across (its joined cell's furthest atom, of Be, moved 0.55 Å)"], "bonding": "shortest distance across 1.54 Å (O–Be, the film's atom first); contacts within 1.17 times their covalent radii and 0.7 Å of both atoms' shortest: O–Be 2.8 per nm² at 1.54–1.55 Å, Ag–Se 0.9 per nm² at 2.86 Å, Sc–Se 3.8 per nm² at 2.92–3.38 Å", "structure": {"cell_A": [[0.0, 7.291, 0.0], [-14.582, 0.0, 0.0], [0.0, 0.0, 48.0]], "symbols": "Be Se Se Be Be Se Se Be Be Se Se Be Be Se Se Be Be Se Se Be Be Se Se Be Be Se Se Be Be Se Se Be Be Se Se Be Be Se Se Be Be Se Se Be Be Se Se Be Be Se Se Be Be Se Se Be Be Se Se Be Be Se Se Be Be Se Se Be Be Se Se Be Be Se Se Be Be Se Se Be Be Se Se Be Be Se Se Be Be Se Se Be Be Se Se Be Be Se Se Be Be Se Se Be Be Se Se Be Be Se Se Be O Ag Sc O O Ag Sc O O Ag Sc O O Ag Sc O O Ag Sc O O Ag Sc O O Ag Sc O O Ag Sc O O Ag Sc O O Ag Sc O O Ag Sc O O Ag Sc O O Ag Sc O O Ag Sc O O Ag Sc O O Ag Sc O O Ag Sc O O Ag Sc O O Ag Sc O O Ag Sc O O Ag Sc O O Ag Sc O O Ag Sc O O Ag Sc O O Ag Sc O O Ag Sc O O Ag Sc O O Ag Sc O O Ag Sc O O Ag Sc O O Ag Sc O O Ag Sc O O Ag Sc O O Ag Sc O O Ag Sc O", "substrate_atoms": 112, "positions_from_the_learned_potential_A": [[-9.1, 5.47, 6.69], [-9.11, 3.48, 6.77], [-5.47, 3.81, 6.77], [-10.94, 3.65, 8.1], [-7.29, 3.64, 8.1], [-7.3, 5.47, 9.41], [-7.28, 1.82, 9.41], [-9.11, 5.47, 10.7], [-9.11, 1.82, 10.69], [-9.11, 3.65, 11.97], [-5.47, 3.65, 11.97], [-10.94, 3.65, 13.26], [-7.29, 3.65, 13.26], [-7.29, 5.47, 14.55], [-7.29, 1.82, 14.55], [-9.11, 5.47, 15.84], [-9.11, 1.82, 15.84], [-9.11, 3.65, 17.13], [-5.47, 3.65, 17.13], [-10.94, 3.59, 18.38], [-7.29, 3.61, 18.4], [-7.26, 5.41, 19.66], [-7.27, 1.8, 19.64], [-8.95, 5.38, 21.06], [-9.04, 1.78, 20.97], [-9.06, 3.55, 22.24], [-5.33, 3.53, 22.42], [-7.26, 2.89, 23.19], [-12.75, 1.82, 6.69], [-12.76, 7.12, 6.77], [-9.11, 0.17, 6.77], [-14.58, 0.0, 8.1], [-10.94, 7.29, 8.1], [-10.94, 1.82, 9.41], [-10.93, 5.47, 9.41], [-12.76, 1.82, 10.7], [-12.76, 5.47, 10.69], [-12.76, 7.29, 11.97], [-9.11, 7.29, 11.97], [-14.58, 7.29, 13.26], [-10.94, 0.0, 13.26], [-10.94, 1.82, 14.55], [-10.94, 5.47, 14.55], [-12.76, 1.82, 15.84], [-12.76, 5.47, 15.84], [-12.76, 7.29, 17.13], [-9.11, 7.29, 17.13], [-0.02, 0.02, 18.42], [-10.92, 7.28, 18.35], [-10.92, 1.75, 19.67], [-10.89, 5.5, 19.71], [-12.85, 1.77, 20.91], [-12.82, 5.39, 20.94], [-12.93, 7.24, 22.22], [-9.14, 7.25, 22.3], [-11.01, 7.07, 21.43], [-1.81, 5.47, 6.69], [-1.82, 3.48, 6.77], [-12.76, 3.81, 6.77], [-3.64, 3.65, 8.1], [-14.58, 3.64, 8.1], [-0.01, 5.47, 9.41], [-14.58, 1.82, 9.41], [-1.82, 5.47, 10.7], [-1.82, 1.82, 10.69], [-1.82, 3.65, 11.97], [-12.76, 3.65, 11.97], [-3.65, 3.65, 13.26], [-14.58, 3.65, 13.26], [-14.58, 5.47, 14.55], [-14.58, 1.82, 14.55], [-1.82, 5.47, 15.84], [-1.82, 1.82, 15.84], [-1.82, 3.65, 17.13], [-12.76, 3.65, 17.13], [-3.64, 3.69, 18.44], [-0.03, 3.68, 18.42], [-0.05, 5.5, 19.69], [-0.06, 1.86, 19.68], [-1.84, 5.66, 21.16], [-1.82, 2.01, 21.1], [-1.6, 3.9, 22.51], [-12.43, 3.52, 22.11], [-14.07, 4.33, 23.09], [-5.46, 1.82, 6.69], [-5.47, 7.12, 6.77], [-1.82, 0.17, 6.77], [-7.29, 0.0, 8.1], [-3.64, 7.29, 8.1], [-3.65, 1.82, 9.41], [-3.64, 5.47, 9.41], [-5.47, 1.82, 10.7], [-5.47, 5.47, 10.69], [-5.47, 7.29, 11.97], [-1.82, 7.29, 11.97], [-7.29, 7.29, 13.26], [-3.65, 0.0, 13.26], [-3.65, 1.82, 14.55], [-3.65, 5.47, 14.55], [-5.47, 1.82, 15.84], [-5.47, 5.47, 15.84], [-5.47, 7.29, 17.13], [-1.82, 7.29, 17.13], [-7.27, 7.26, 18.41], [-3.64, 0.03, 18.47], [-3.63, 1.89, 19.73], [-3.63, 5.48, 19.77], [-5.48, 1.81, 20.99], [-5.48, 5.33, 21.03], [-5.76, 7.2, 22.16], [-1.94, 0.27, 22.38], [-3.98, 0.42, 23.15], [-2.19, 5.36, 41.31], [-3.08, 3.58, 40.79], [-0.25, 5.59, 40.78], [-1.08, 0.29, 40.39], [-0.32, 5.45, 38.77], [-1.22, 3.65, 38.23], [-1.2, 0.05, 38.3], [-2.11, 1.86, 37.73], [-1.39, 6.94, 36.24], [-2.3, 5.15, 35.67], [-2.3, 1.51, 35.67], [-3.2, 3.36, 35.1], [-14.16, 6.93, 33.61], [-0.48, 5.14, 33.05], [-3.4, 2.95, 33.04], [-1.39, 3.35, 32.48], [-0.67, 1.08, 30.98], [-1.58, 6.58, 30.42], [-1.58, 2.94, 30.42], [-2.49, 4.79, 29.85], [-1.77, 2.57, 28.37], [-14.32, 6.59, 27.82], [-2.67, 4.39, 27.87], [-0.64, 4.77, 27.33], [-14.45, 2.63, 25.73], [-0.77, 0.83, 25.25], [-0.92, 4.48, 25.33], [-1.68, 6.28, 25.1], [-5.1, 6.82, 41.31], [-6.0, 5.04, 40.79], [-3.17, 7.05, 40.78], [-3.99, 1.75, 40.39], [-3.24, 6.91, 38.77], [-4.13, 5.11, 38.23], [-4.11, 1.51, 38.3], [-5.03, 3.32, 37.73], [-4.31, 1.11, 36.24], [-5.21, 6.61, 35.67], [-5.21, 2.97, 35.67], [-6.12, 4.82, 35.1], [-2.49, 1.1, 33.61], [-3.4, 6.6, 33.05], [-6.31, 4.41, 33.04], [-4.3, 4.81, 32.48], [-3.59, 2.54, 30.98], [-4.5, 0.75, 30.42], [-4.5, 4.4, 30.42], [-5.4, 6.25, 29.85], [-4.71, 4.06, 28.36], [-2.65, 0.77, 27.88], [-5.6, 5.92, 27.81], [-3.57, 6.29, 27.37], [-2.91, 4.1, 25.83], [-3.67, 2.3, 25.29], [-3.6, 5.99, 25.4], [-4.38, 0.49, 24.62], [-8.02, 0.99, 41.31], [-8.91, 6.5, 40.79], [-6.08, 1.21, 40.78], [-6.91, 3.21, 40.39], [-6.15, 1.07, 38.77], [-7.05, 6.57, 38.23], [-7.03, 2.97, 38.3], [-7.95, 4.78, 37.73], [-7.22, 2.57, 36.24], [-8.13, 0.78, 35.67], [-8.13, 4.42, 35.67], [-9.03, 6.28, 35.1], [-5.41, 2.56, 33.61], [-6.31, 0.76, 33.05], [-9.23, 5.87, 33.04], [-7.22, 6.27, 32.48], [-6.51, 4.0, 30.98], [-7.41, 2.21, 30.42], [-7.41, 5.86, 30.42], [-8.32, 0.42, 29.85], [-7.6, 5.54, 28.32], [-5.57, 2.26, 27.83], [-8.49, 0.09, 27.76], [-6.44, 0.51, 27.17], [-5.71, 5.68, 25.71], [-6.56, 3.78, 25.46], [-6.58, 0.19, 25.14], [-7.45, 2.07, 24.48], [-10.94, 2.45, 41.31], [-11.83, 0.66, 40.79], [-9.0, 2.67, 40.78], [-9.83, 4.66, 40.39], [-9.07, 2.53, 38.77], [-9.97, 0.74, 38.23], [-9.95, 4.42, 38.3], [-10.86, 6.24, 37.73], [-10.14, 4.03, 36.24], [-11.05, 2.24, 35.67], [-11.04, 5.88, 35.67], [-11.95, 0.45, 35.1], [-8.32, 4.01, 33.61], [-9.23, 2.22, 33.05], [-12.15, 0.04, 33.04], [-10.14, 0.43, 32.48], [-9.42, 5.46, 30.98], [-10.33, 3.67, 30.42], [-10.33, 0.02, 30.42], [-11.24, 1.88, 29.85], [-10.49, 6.98, 28.31], [-8.51, 3.74, 27.81], [-11.42, 1.51, 27.77], [-9.37, 1.93, 27.22], [-8.55, 7.15, 25.65], [-9.52, 5.34, 25.25], [-9.56, 1.77, 25.2], [-10.47, 3.54, 25.03], [-13.85, 3.91, 41.31], [-0.16, 2.12, 40.79], [-11.91, 4.13, 40.78], [-12.74, 6.12, 40.39], [-11.99, 3.99, 38.77], [-12.88, 2.2, 38.23], [-12.86, 5.88, 38.3], [-13.78, 0.4, 37.73], [-13.06, 5.49, 36.24], [-13.96, 3.69, 35.67], [-13.96, 0.05, 35.67], [-0.29, 1.91, 35.1], [-11.24, 5.47, 33.61], [-12.15, 3.68, 33.05], [-0.48, 1.49, 33.04], [-13.05, 1.89, 32.48], [-12.34, 6.92, 30.98], [-13.25, 5.13, 30.42], [-13.25, 1.48, 30.42], [-14.15, 3.34, 29.85], [-13.4, 1.1, 28.34], [-11.41, 5.18, 27.81], [-14.33, 2.92, 27.79], [-12.33, 3.38, 27.26], [-11.54, 1.24, 25.63], [-12.6, 6.74, 24.99], [-12.41, 3.15, 25.23], [-13.64, 4.82, 24.47]], "relaxed_positions_A": [[-9.1, 5.47, 6.69], [-9.11, 3.48, 6.77], [-5.47, 3.81, 6.77], [-10.94, 3.65, 8.1], [-7.29, 3.64, 8.1], [-7.3, 5.47, 9.41], [-7.28, 1.82, 9.41], [-9.11, 5.47, 10.7], [-9.11, 1.82, 10.69], [-9.11, 3.65, 11.97], [-5.47, 3.65, 11.97], [-10.94, 3.65, 13.26], [-7.29, 3.65, 13.26], [-7.29, 5.47, 14.55], [-7.29, 1.82, 14.55], [-9.11, 5.47, 15.84], [-9.11, 1.82, 15.84], [-9.11, 3.65, 17.13], [-5.47, 3.65, 17.13], [-10.94, 3.59, 18.37], [-7.28, 3.61, 18.4], [-7.26, 5.4, 19.68], [-7.28, 1.79, 19.65], [-8.95, 5.37, 21.07], [-9.04, 1.78, 20.98], [-9.06, 3.54, 22.27], [-5.33, 3.51, 22.43], [-7.26, 2.87, 23.2], [-12.75, 1.82, 6.69], [-12.76, 7.12, 6.77], [-9.11, 0.17, 6.77], [-14.58, 0.0, 8.1], [-10.94, 7.29, 8.1], [-10.94, 1.82, 9.41], [-10.93, 5.47, 9.41], [-12.76, 1.82, 10.7], [-12.76, 5.47, 10.69], [-12.76, 7.29, 11.97], [-9.11, 7.29, 11.97], [-14.58, 7.29, 13.26], [-10.94, 0.0, 13.26], [-10.94, 1.82, 14.55], [-10.94, 5.47, 14.55], [-12.76, 1.82, 15.84], [-12.76, 5.47, 15.84], [-12.76, 7.29, 17.13], [-9.11, 7.29, 17.13], [-0.02, 0.02, 18.42], [-10.93, 7.27, 18.35], [-10.93, 1.74, 19.68], [-10.89, 5.47, 19.71], [-12.86, 1.76, 20.93], [-12.81, 5.38, 20.95], [-12.94, 7.22, 22.26], [-9.15, 7.25, 22.34], [-11.02, 7.13, 21.45], [-1.81, 5.47, 6.69], [-1.82, 3.48, 6.77], [-12.76, 3.81, 6.77], [-3.64, 3.65, 8.1], [-14.58, 3.64, 8.1], [-0.01, 5.47, 9.41], [-14.58, 1.82, 9.41], [-1.82, 5.47, 10.7], [-1.82, 1.82, 10.69], [-1.82, 3.65, 11.97], [-12.76, 3.65, 11.97], [-3.65, 3.65, 13.26], [-14.58, 3.65, 13.26], [-14.58, 5.47, 14.55], [-14.58, 1.82, 14.55], [-1.82, 5.47, 15.84], [-1.82, 1.82, 15.84], [-1.82, 3.65, 17.13], [-12.76, 3.65, 17.13], [-3.64, 3.68, 18.44], [-0.03, 3.68, 18.42], [-0.05, 5.5, 19.71], [-0.06, 1.86, 19.69], [-1.84, 5.67, 21.16], [-1.81, 2.0, 21.11], [-1.58, 3.91, 22.53], [-12.43, 3.5, 22.15], [-14.06, 4.39, 23.09], [-5.46, 1.82, 6.69], [-5.47, 7.12, 6.77], [-1.82, 0.17, 6.77], [-7.29, 0.0, 8.1], [-3.64, 7.29, 8.1], [-3.65, 1.82, 9.41], [-3.64, 5.47, 9.41], [-5.47, 1.82, 10.7], [-5.47, 5.47, 10.69], [-5.47, 7.29, 11.97], [-1.82, 7.29, 11.97], [-7.29, 7.29, 13.26], [-3.65, 0.0, 13.26], [-3.65, 1.82, 14.55], [-3.65, 5.47, 14.55], [-5.47, 1.82, 15.84], [-5.47, 5.47, 15.84], [-5.47, 7.29, 17.13], [-1.82, 7.29, 17.13], [-7.27, 7.25, 18.41], [-3.64, 0.02, 18.47], [-3.63, 1.88, 19.74], [-3.63, 5.48, 19.78], [-5.48, 1.79, 20.99], [-5.48, 5.32, 21.04], [-5.76, 7.18, 22.2], [-1.94, 0.28, 22.42], [-3.98, 0.47, 23.17], [-2.16, 5.42, 41.31], [-3.05, 3.64, 40.8], [-0.22, 5.64, 40.78], [-1.05, 0.35, 40.4], [-0.29, 5.5, 38.77], [-1.19, 3.71, 38.23], [-1.17, 0.1, 38.31], [-2.09, 1.92, 37.74], [-1.36, 7.0, 36.24], [-2.27, 5.21, 35.68], [-2.27, 1.56, 35.68], [-3.18, 3.42, 35.11], [-14.13, 6.99, 33.62], [-0.46, 5.19, 33.05], [-3.37, 3.01, 33.05], [-1.36, 3.4, 32.48], [-0.65, 1.14, 30.99], [-1.56, 6.64, 30.42], [-1.56, 2.99, 30.42], [-2.46, 4.85, 29.85], [-1.76, 2.6, 28.39], [-14.3, 6.62, 27.8], [-2.65, 4.44, 27.87], [-0.63, 4.79, 27.33], [-14.45, 2.65, 25.74], [-0.77, 0.83, 25.31], [-0.92, 4.49, 25.32], [-1.69, 6.3, 25.14], [-5.08, 6.88, 41.31], [-5.97, 5.09, 40.8], [-3.14, 7.1, 40.78], [-3.97, 1.8, 40.4], [-3.21, 6.96, 38.77], [-4.11, 5.17, 38.23], [-4.09, 1.56, 38.31], [-5.0, 3.37, 37.74], [-4.28, 1.17, 36.24], [-5.19, 6.67, 35.68], [-5.19, 3.02, 35.68], [-6.09, 4.88, 35.11], [-2.47, 1.15, 33.62], [-3.37, 6.65, 33.05], [-6.29, 4.47, 33.05], [-4.28, 4.86, 32.48], [-3.57, 2.6, 30.99], [-4.47, 0.81, 30.42], [-4.47, 4.45, 30.42], [-5.38, 6.31, 29.85], [-4.7, 4.08, 28.38], [-2.63, 0.8, 27.86], [-5.59, 5.94, 27.81], [-3.57, 6.31, 27.37], [-2.91, 4.11, 25.85], [-3.66, 2.3, 25.34], [-3.6, 6.0, 25.39], [-4.39, 0.51, 24.65], [-7.99, 1.04, 41.31], [-8.89, 6.55, 40.8], [-6.06, 1.27, 40.78], [-6.88, 3.26, 40.4], [-6.13, 1.13, 38.77], [-7.02, 6.63, 38.23], [-7.01, 3.02, 38.31], [-7.92, 4.83, 37.74], [-7.2, 2.62, 36.24], [-8.1, 0.83, 35.68], [-8.1, 4.48, 35.68], [-9.01, 6.34, 35.11], [-5.38, 2.61, 33.62], [-6.29, 0.82, 33.05], [-9.2, 5.92, 33.05], [-7.19, 6.32, 32.48], [-6.48, 4.06, 30.99], [-7.39, 2.26, 30.42], [-7.39, 5.91, 30.42], [-8.29, 0.47, 29.85], [-7.59, 5.56, 28.35], [-5.55, 2.28, 27.83], [-8.48, 0.11, 27.75], [-6.43, 0.53, 27.18], [-5.71, 5.68, 25.73], [-6.56, 3.79, 25.46], [-6.57, 0.2, 25.14], [-7.44, 2.06, 24.5], [-10.91, 2.5, 41.31], [-11.8, 0.72, 40.8], [-8.97, 2.73, 40.78], [-9.8, 4.72, 40.4], [-9.04, 2.59, 38.77], [-9.94, 0.79, 38.23], [-9.92, 4.48, 38.31], [-10.84, 6.29, 37.74], [-10.11, 4.08, 36.24], [-11.02, 2.29, 35.68], [-11.02, 5.94, 35.68], [-11.93, 0.5, 35.11], [-8.3, 4.07, 33.62], [-9.2, 2.28, 33.05], [-12.12, 0.09, 33.05], [-10.11, 0.49, 32.48], [-9.4, 5.51, 30.99], [-10.3, 3.72, 30.42], [-10.3, 0.08, 30.42], [-11.21, 1.93, 29.85], [-10.48, 7.01, 28.33], [-8.5, 3.77, 27.8], [-11.4, 1.54, 27.76], [-9.36, 1.95, 27.22], [-8.55, 7.15, 25.67], [-9.53, 5.34, 25.28], [-9.55, 1.77, 25.17], [-10.46, 3.54, 25.07], [-13.83, 3.96, 41.31], [-0.14, 2.18, 40.8], [-11.89, 4.19, 40.78], [-12.72, 6.18, 40.4], [-11.96, 4.04, 38.77], [-12.86, 2.25, 38.23], [-12.84, 5.94, 38.31], [-13.75, 0.46, 37.74], [-13.03, 5.54, 36.24], [-13.94, 3.75, 35.68], [-13.94, 0.11, 35.68], [-0.26, 1.96, 35.11], [-11.21, 5.53, 33.62], [-12.12, 3.74, 33.05], [-0.45, 1.55, 33.05], [-13.03, 1.95, 32.48], [-12.32, 6.97, 30.99], [-13.22, 5.18, 30.42], [-13.22, 1.54, 30.42], [-14.13, 3.39, 29.85], [-13.38, 1.13, 28.36], [-11.4, 5.22, 27.78], [-14.32, 2.95, 27.79], [-12.32, 3.41, 27.25], [-11.54, 1.24, 25.64], [-12.6, 6.72, 25.06], [-12.41, 3.16, 25.21], [-13.63, 4.84, 24.5]], "largest_force_eV_per_A": 0.046}, "notes_on_the_results": {"warnings": ["BeSe's bare levels, and so the dipole, are those of its partly filled plane, and may be far from a real surface's. So may the line-up, where the crystals hardly bond.", "The joined cell has rearranged, moving an atom of Be in BeSe by 2.1 Å, and another search could end elsewhere."]}, "run_times": ["structure search with the learned potential PET-MAD and D3 (252 atoms): 470 s on 16 vCPUs (AMD EPYC).", "r²SCAN+rVV10 potentials and edges of a bulk crystal in our DFT code, 2 runs (2 to 4 atoms): 5 s each on 16 vCPUs (AMD EPYC, Intel Xeon).", "HSE06 band edges of a bulk crystal in our DFT code, 2 runs (2 to 4 atoms): 9 s each on 16 vCPUs (AMD EPYC).", "r²SCAN+rVV10 relaxation of a slab in our DFT code, 5 runs (112 to 252 atoms): 74 to 825 s each on 16 vCPUs (AMD EPYC, Intel Xeon).", "r²SCAN+rVV10 single point of a slab in our DFT code, 5 runs (112 to 252 atoms): 66 to 856 s each on 16 vCPUs (AMD EPYC, Intel Xeon)."]}